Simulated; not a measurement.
{"series": "Rh clusters on bare TiN(100)", "what_changes": "the number of atoms", "about": "These values are gathered from the members' own records, and the series may have further members that aren't given here. A pair of members is compared in the methods that have both. The methods disagree on it if two put it in opposite orders, each by more than any stated margin, and it's otherwise too close to tell if one is within that margin. Signs are counted likewise. A percentage is null where the mean size is within the margin. Agreement between methods doesn't show that they're right.", "quantities": [{"quantity": "heaped less flat, for the whole cluster (positive if flat is lower), in eV", "methods_and_checks": ["Slab DFT in our DFT code, on the lowest flat and heaped clusters that a search with learned potentials and DFT found. Each semilocal method relaxed those, and any hybrid's or VASP's values are single points. A positive binding is a gain. One that breaks or much stretches a bond of the slab counts as reacted, and is used only where no other was found, or where most clusters react. A cluster is heaped if an atom sits on top of others, or stands over 1.2 Å above one and clearly further from the slab, so an upright one counts. Any other is called flat, and can be tilted, puckered or even three-dimensional. Either may be a saddle. This method missed our own marks against measurements. In r²SCAN+rVV10, dimers' binding on metals had a median error of 47% (0.09 eV; always guessing the measured median gives 34%), too strong in 6 of 14, with the right sign in 10 of 11 changes over 0.1 eV. Lone atoms' binding, nearly all on metals, had a median error of 26% (0.53 eV; always guessing the measured median gives 15%), too strong in 21 of 26, with the right sign in 48 of 62 changes over 0.1 eV. Whether the flat cluster of six is the lower gave the observed wetting in 50 of 59 pairs, and wrongly said 'wets' in 9 and 'does not wet' in 0, while guessing that metals alone are wetted gets 50. No nitride, silica or passivated face was among these. The search can miss a form's lowest cluster, and the slab, its mesh or a sheet's cell can be too small. A search of twice the effort from another seed, on 25 random pairs whose surface mostly stays intact, ended over 0.1 eV lower for 8 of 129 structures and as much higher for 1 (by at most 1.2 eV, or 11% of that one's binding against free atoms). It found 6 forms that the first hadn't, and missed 3. With a denser mesh (and a metal one layer thicker) or a wider sheet, the binding per atom of 12 clusters of four against free atoms moved by at most 0.09 eV (2%). Heaped less flat moved by at most 0.11 eV (10% of its mean size), but for one case whose new search missed the lowest heap, by 2.0 eV."], "members": [{"member": "2 atoms", "r²SCAN+rVV10": 1.85, "RPBE": 1.36, "PBEsol": 2.13}, {"member": "3 atoms", "r²SCAN+rVV10": 0.75, "RPBE": 0.4, "PBEsol": 0.85}, {"member": "4 atoms", "r²SCAN+rVV10": -0.08, "RPBE": -0.33, "PBEsol": -0.15}, {"member": "5 atoms", "r²SCAN+rVV10": -0.85, "RPBE": -1.01, "PBEsol": -0.94}, {"member": "6 atoms", "note": "Its own record lists doubts.", "r²SCAN+rVV10": -0.55, "RPBE": -0.73, "PBEsol": -0.86}], "agreement": {"margin": 0.05, "all methods": {"on_each_member's_sign": {"agree": 5, "disagree": 0}, "on_each_pair's_order": {"agree": 10, "disagree": 0}}, "RPBE against r²SCAN+rVV10": {"on_each_member's_sign": {"agree": 5, "disagree": 0}, "on_each_pair's_order": {"agree": 10, "disagree": 0}, "mean_difference": -0.286, "mean_absolute_difference_as_percent_of_the_mean_size": 35.0, "mean_absolute_difference_in_changes_between_members_as_percent_of_their_mean_size": 12.4}, "PBEsol against r²SCAN+rVV10": {"on_each_member's_sign": {"agree": 5, "disagree": 0}, "on_each_pair's_order": {"agree": 10, "disagree": 0}, "mean_difference": -0.018, "mean_absolute_difference_as_percent_of_the_mean_size": 20.8, "mean_absolute_difference_in_changes_between_members_as_percent_of_their_mean_size": 20.4}}}, {"quantity": "binding of the last atom, against a lone adatom, in eV", "methods_and_checks": ["Slab DFT in our DFT code, on the lowest flat and heaped clusters that a search with learned potentials and DFT found. Each semilocal method relaxed those, and any hybrid's or VASP's values are single points. A positive binding is a gain. One that breaks or much stretches a bond of the slab counts as reacted, and is used only where no other was found, or where most clusters react. A cluster is heaped if an atom sits on top of others, or stands over 1.2 Å above one and clearly further from the slab, so an upright one counts. Any other is called flat, and can be tilted, puckered or even three-dimensional. Either may be a saddle. This method missed our own marks against measurements. In r²SCAN+rVV10, dimers' binding on metals had a median error of 47% (0.09 eV; always guessing the measured median gives 34%), too strong in 6 of 14, with the right sign in 10 of 11 changes over 0.1 eV. Lone atoms' binding, nearly all on metals, had a median error of 26% (0.53 eV; always guessing the measured median gives 15%), too strong in 21 of 26, with the right sign in 48 of 62 changes over 0.1 eV. Whether the flat cluster of six is the lower gave the observed wetting in 50 of 59 pairs, and wrongly said 'wets' in 9 and 'does not wet' in 0, while guessing that metals alone are wetted gets 50. No nitride, silica or passivated face was among these. The search can miss a form's lowest cluster, and the slab, its mesh or a sheet's cell can be too small. A search of twice the effort from another seed, on 25 random pairs whose surface mostly stays intact, ended over 0.1 eV lower for 8 of 129 structures and as much higher for 1 (by at most 1.2 eV, or 11% of that one's binding against free atoms). It found 6 forms that the first hadn't, and missed 3. With a denser mesh (and a metal one layer thicker) or a wider sheet, the binding per atom of 12 clusters of four against free atoms moved by at most 0.09 eV (2%). Heaped less flat moved by at most 0.11 eV (10% of its mean size), but for one case whose new search missed the lowest heap, by 2.0 eV."], "members": [{"member": "2 atoms", "r²SCAN+rVV10": 0.65, "RPBE": 0.51, "PBEsol": 0.73}, {"member": "3 atoms", "r²SCAN+rVV10": 0.8, "RPBE": 0.66, "PBEsol": 0.89}, {"member": "4 atoms", "r²SCAN+rVV10": 0.86, "RPBE": 0.94, "PBEsol": 0.94}, {"member": "5 atoms", "r²SCAN+rVV10": 1.56, "RPBE": 1.32, "PBEsol": 1.78}, {"member": "6 atoms", "note": "Its own record lists doubts.", "r²SCAN+rVV10": 0.85, "RPBE": 0.66, "PBEsol": 0.88}], "agreement": {"margin": 0.05, "all methods": {"on_each_member's_sign": {"agree": 5, "disagree": 0}, "on_each_pair's_order": {"agree": 7, "disagree": 0, "too_close_to_tell": 3}}, "RPBE against r²SCAN+rVV10": {"on_each_member's_sign": {"agree": 5, "disagree": 0}, "on_each_pair's_order": {"agree": 8, "disagree": 0, "too_close_to_tell": 2}, "mean_difference": -0.126, "mean_absolute_difference_as_percent_of_the_mean_size": 16.7, "mean_absolute_difference_in_changes_between_members_as_percent_of_their_mean_size": 36.7}, "PBEsol against r²SCAN+rVV10": {"on_each_member's_sign": {"agree": 5, "disagree": 0}, "on_each_pair's_order": {"agree": 7, "disagree": 0, "too_close_to_tell": 3}, "mean_difference": 0.1, "mean_absolute_difference_as_percent_of_the_mean_size": 10.6, "mean_absolute_difference_in_changes_between_members_as_percent_of_their_mean_size": 20.7}}}, {"quantity": "energy per atom over the bulk metal, in eV", "methods_and_checks": ["Slab DFT in our DFT code, on the lowest flat and heaped clusters that a search with learned potentials and DFT found. Each semilocal method relaxed those, and any hybrid's or VASP's values are single points. A positive binding is a gain. One that breaks or much stretches a bond of the slab counts as reacted, and is used only where no other was found, or where most clusters react. A cluster is heaped if an atom sits on top of others, or stands over 1.2 Å above one and clearly further from the slab, so an upright one counts. Any other is called flat, and can be tilted, puckered or even three-dimensional. Either may be a saddle. This method missed our own marks against measurements. In r²SCAN+rVV10, dimers' binding on metals had a median error of 47% (0.09 eV; always guessing the measured median gives 34%), too strong in 6 of 14, with the right sign in 10 of 11 changes over 0.1 eV. Lone atoms' binding, nearly all on metals, had a median error of 26% (0.53 eV; always guessing the measured median gives 15%), too strong in 21 of 26, with the right sign in 48 of 62 changes over 0.1 eV. Whether the flat cluster of six is the lower gave the observed wetting in 50 of 59 pairs, and wrongly said 'wets' in 9 and 'does not wet' in 0, while guessing that metals alone are wetted gets 50. No nitride, silica or passivated face was among these. The search can miss a form's lowest cluster, and the slab, its mesh or a sheet's cell can be too small. A search of twice the effort from another seed, on 25 random pairs whose surface mostly stays intact, ended over 0.1 eV lower for 8 of 129 structures and as much higher for 1 (by at most 1.2 eV, or 11% of that one's binding against free atoms). It found 6 forms that the first hadn't, and missed 3. With a denser mesh (and a metal one layer thicker) or a wider sheet, the binding per atom of 12 clusters of four against free atoms moved by at most 0.09 eV (2%). Heaped less flat moved by at most 0.11 eV (10% of its mean size), but for one case whose new search missed the lowest heap, by 2.0 eV."], "members": [{"member": "2 atoms", "r²SCAN+rVV10": 1.69, "RPBE": 1.51, "PBEsol": 1.78}, {"member": "3 atoms", "r²SCAN+rVV10": 1.54, "RPBE": 1.38, "PBEsol": 1.61}, {"member": "4 atoms", "r²SCAN+rVV10": 1.44, "RPBE": 1.24, "PBEsol": 1.51}, {"member": "5 atoms", "r²SCAN+rVV10": 1.25, "RPBE": 1.08, "PBEsol": 1.28}, {"member": "6 atoms", "note": "Its own record lists doubts.", "r²SCAN+rVV10": 1.23, "RPBE": 1.08, "PBEsol": 1.28}], "agreement": {"margin": 0.04, "all methods": {"on_each_member's_sign": {"agree": 5, "disagree": 0}, "on_each_pair's_order": {"agree": 9, "disagree": 0, "too_close_to_tell": 1}}, "RPBE against r²SCAN+rVV10": {"on_each_member's_sign": {"agree": 5, "disagree": 0}, "on_each_pair's_order": {"agree": 9, "disagree": 0, "too_close_to_tell": 1}, "mean_difference": -0.172, "mean_absolute_difference_as_percent_of_the_mean_size": 12.0, "mean_absolute_difference_in_changes_between_members_as_percent_of_their_mean_size": 9.9}, "PBEsol against r²SCAN+rVV10": {"on_each_member's_sign": {"agree": 5, "disagree": 0}, "on_each_pair's_order": {"agree": 9, "disagree": 0, "too_close_to_tell": 1}, "mean_difference": 0.062, "mean_absolute_difference_as_percent_of_the_mean_size": 4.3, "mean_absolute_difference_in_changes_between_members_as_percent_of_their_mean_size": 11.6}}}]}